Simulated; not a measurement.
{"formula": "RaTe2", "space_group": "I4/mcm", "property": "effective masses", "method": {"name": "r²SCAN+rVV10 without spin–orbit coupling or phonons, as the bare bands' conductivity masses, averaged over each edge's carriers at 300 K", "program": "The DFT code and BoltzTraP2 26.3.1", "known_error": "In our tests against HSE06 with spin–orbit coupling, r²SCAN's mean masses were 8% off for the electrons of 12 semiconductors and 13% off for the holes of nine, which were mostly too light."}, "notes": ["A carrier's mass is the harmonic mean over directions.", "The distance to the next band is the least at one k-point, among the states within 0.1 eV of the edge.", "Spin–orbit coupling on its heavy atoms can change the masses markedly.", "Coordinates of k are in the reciprocal axes of the conventional cell.", "The remaining notes are on the crystal's structure and ground state.", "Nearly all the compounds of Ra from which the hull is built are copies of like elements' compounds, so a missing competing phase is likelier than usual.", "Without spin–orbit coupling, a narrow gap in r²SCAN+rVV10 of a compound of Sb, Te, Hg or Tl can be too wide as well as too narrow."], "values": {"electron_mass_mₑ": 0.42, "electron_masses_by_direction_mₑ": {"in the ab plane": 0.31, "along c": 1.4}, "electron_density_of_states_mass_mₑ": 1.5, "effective_density_of_conduction_states_at_300_K_per_cm3": 4.5e+19, "conduction_bottom_at": "near k = (0.27, 0.27, 0)", "distance_to_the_next_conduction_band_eV": 0.61, "hole_mass_mₑ": 0.48, "hole_masses_by_direction_mₑ": {"in the ab plane": 0.34, "along c": 2.5}, "hole_density_of_states_mass_mₑ": 0.64, "effective_density_of_valence_states_at_300_K_per_cm3": 1.3e+19, "valence_top_at": "zone-boundary point k = (0, 0, 1)", "distance_to_the_next_valence_band_eV": 0.97}, "structure": {"cell": {"a": 7.326, "c": 9.236}, "sites": [["Ra", "4a", 0, 0, 0.25], ["Te", "8h", 0.1346, 0.6346, 0]], "relaxed_in": "r²SCAN+rVV10", "starting_structure": "a guess, made by putting other elements into another crystal's structure, with its cell estimated from like compounds, by learned potentials and a fit to DFT's volumes"}, "ground_state": {"method": "r²SCAN+rVV10", "program": "dft", "energy_above_hull_meV_per_atom": 9, "magnetic_order": "none"}, "run_times": {"this_property": ["r²SCAN+rVV10 single point with band energies, 2 runs (6 atoms, 5×5×5 k-mesh): 27 s (bands at 27 k-points) and 32 s (bands at 1 k-point) on 4 vCPUs (Intel Xeon).", "r²SCAN+rVV10 single point with band energies, 5 runs (6 atoms, 5×5×5 k-mesh): from 20 s (bands at 162 k-points) to 34 s (bands at 257 k-points) on 16 vCPUs, summing to 2.0 min.", "BoltzTraP2, band interpolation and Boltzmann transport (6 atoms, 3 bands, 663 irreducible k-points): 11 s on 4 vCPUs (AMD EPYC).", "Together these used 37 vCPU-minutes."]}}